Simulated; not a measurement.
{"formula": "Fr2(HF2)F2", "space_group": "P4/mmm", "property": "magnetic ordering temperature, exchange couplings and magnons", "method": {"name": "r²SCAN linear response, with a classical Monte Carlo", "program": "The DFT code and UppASD 6.0.2", "known_error": "Our tests had too few crystals with such spins to give its error."}, "notes": ["The spins are turned slightly, with all the electrons free to relax, and the energy is mapped on E = −Σ J e·e over pairs of unit vectors, so a positive J favours parallel spins.", "The response is on a k-mesh of 64 points, with 152 empty bands and a smearing of 0.05 eV.", "The Curie–Weiss temperature is much rougher than an ordering temperature, and can have the wrong sign where couplings compete.", "With the same couplings, quantum spins S would have mean-field and Curie–Weiss temperatures (S + 1)/S times as large as these classical ones.", "An element's sites are numbered as they come in the structure.", "The values leave out spin–orbit coupling.", "The remaining notes are on the crystal's structure and ground state.", "Nearly all the compounds of Fr from which the hull is built are copies of like elements' compounds, so a missing competing phase is likelier than usual.", "Where the moments lie on non-metals, the gap in r²SCAN can be far narrower than a hybrid functional's.", "With spin–orbit coupling a gap in r²SCAN is usually too narrow, so it needn't be nearer the real one than the gap without.", "r²SCAN can choose the wrong magnetic order, or give one to a crystal that really has none."], "caution": "Some of these results are doubtful; see the notes after them.", "structure": {"cell": {"a": 4.367, "c": 8.246}, "sites": [["Fr", "1a", 0, 0, 0], ["Fr", "1d", 0.5, 0.5, 0.5], ["H", "1b", 0, 0, 0.5], ["F", "2g", 0, 0, 0.3634], ["F", "2h", 0.5, 0.5, 0.1199]], "relaxed_in": "r²SCAN", "starting_structure": "a guess, made by putting other elements into another crystal's structure, with its cell estimated from like compounds, by learned potentials and a fit to DFT's volumes"}, "values": {"neel_temperature_K": null}, "ground_state": {"method": "r²SCAN", "program": "dft", "energy_above_hull_meV_per_atom": 18, "magnetic_order": "antiferromagnetic"}, "notes_on_the_results": {"notes": ["None of the figures below is given as a value, since its spins lie on molecules or small clusters, whose atoms turn together, and the model takes each atom for a spin of its own.", "In this calculation it is an insulator. Its spins are F2 0.50 μB, with what they induce around them.", "The chief couplings in meV, each with the first atom's number of such neighbours and how their spins lie: F2–F2 +343.9 (1 at 1.98 Å, parallel), +0.03 (4 at 4.37 Å, half opposed), +0.29 (1 at 6.27 Å, opposed), −0.05 (4 at 6.49 Å, opposed), −0.5 (2 at 8.25 Å, opposed).", "All of one atom's couplings add up to: F2 +345 meV. In such a sum each counts as positive where it favours this order. The model fades them out between 7 and 14 Å, and each sum is of the faded ones, though the chief couplings are given whole. In the model, parallel spins lie 0.88 meV per spin above this order, with the structure held.", "In the model this order is stable against every small turn, so no spiral, canting or other order lies lower.", "In a classical Monte Carlo (UppASD) it is disordered even at a twenty-fifth of the 1330 K of mean field, so no ordering temperature or magnons are given. Its couplings of over a twentieth of the strongest join the spins only into small groups. The Curie–Weiss temperature is +1330 K for these classical spins.", "The remaining notes are on the crystal's structure and ground state.", "The crystal's relaxation began in space group P2/m with 7 atoms in the primitive cell, and ended within 0.03 Å of the higher symmetry of space group P4/mmm."]}, "run_times": {"this_property": ["r²SCAN single point (14 atoms, 54 k-points, spin-polarised, light settings): 49 s on 4 vCPUs (Intel Xeon).", "r²SCAN single point with exchange couplings (14 atoms, 64 k-points, spin-polarised): 3.9 min on 16 vCPUs (Intel Xeon).", "UppASD, classical Heisenberg Monte Carlo temperature scan with the model's ground state and spin waves (4 spins and 306 couplings per cell, supercells of some thousands of spins): 6 s on 16 vCPUs (AMD EPYC).", "Together these used 67 vCPU-minutes."]}}